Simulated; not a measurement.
{"series": "Adsorption of SiMe2(NMe2)2 on α-Al₂O₃(0001)", "what_changes": "how the surface is ended", "about": "These values are gathered from the members' own records, and the series may have further members that aren't given here. A pair of members is compared in the methods that have both. The methods disagree on it if two put it in opposite orders, each by more than any stated margin, and it's otherwise too close to tell if one is within that margin. Signs are counted likewise. A percentage is null where the mean size is within the margin. Agreement between methods doesn't show that they're right.", "quantities": [{"quantity": "adsorption energy, in eV", "methods_and_checks": ["Plane-wave PAW DFT, with one adsorbate in a periodic slab's cell. A learned potential proposed the poses, r²SCAN+rVV10 relaxed the best, and the other functionals took its lowest structure, which they relaxed again on metals and left as it was elsewhere, so another form may be lower in them. Each value is for the lowest structure found in which the adsorbate stays whole, counted from the clean slab and the free adsorbate, and is negative for binding. A member that reacted in every start, or in effect in its lowest structure, is missing. Reactions weren't searched for and no barrier was calculated, so a member with no remark on a lower product may be only metastable too. Members can also differ in their cell, as each one's coverage shows, and unlike surfaces in their slab's thickness and in how fully they're ended."], "members": [{"member": "bare α-Al₂O₃(0001)", "note": "0.7 per nm²; N bonded to the surface's Al at 2.03 Å; the search also met a lower product of a reaction, at -2.62 eV in r²SCAN+rVV10; its class is unchecked against measurements", "r²SCAN+rVV10": -2.51, "rev-vdW-DF2": -2.22, "RPBE-D3": -2.33, "HSE06-D3": -2.74, "ωB97M-V": -2.61}, {"member": "fluorinated α-Al₂O₃(0001), with 15.3 bridging F per nm²", "note": "0.7 per nm²; no bond to the surface; its class is unchecked against measurements", "r²SCAN+rVV10": -0.47, "rev-vdW-DF2": -0.39, "RPBE-D3": -0.48, "HSE06-D3": -0.55, "ωB97M-V": -0.53}, {"member": "hydroxylated α-Al₂O₃(0001), with 15.3 bridging OH per nm²", "note": "0.7 per nm²; hydrogen-bonded; its class is unchecked against measurements", "r²SCAN+rVV10": -0.83, "rev-vdW-DF2": -0.74, "RPBE-D3": -0.89, "HSE06-D3": -0.91, "ωB97M-V": -0.9}], "agreement": {"margin": 0.05, "all methods": {"on_each_member's_sign": {"agree": 3, "disagree": 0}, "on_each_pair's_order": {"agree": 3, "disagree": 0}}, "rev-vdW-DF2 against r²SCAN+rVV10": {"on_each_member's_sign": {"agree": 3, "disagree": 0}, "on_each_pair's_order": {"agree": 3, "disagree": 0}, "mean_difference": 0.153, "mean_absolute_difference_as_percent_of_the_mean_size": 12.1, "mean_absolute_difference_in_changes_between_members_as_percent_of_their_mean_size": 10.3}, "RPBE-D3 against r²SCAN+rVV10": {"on_each_member's_sign": {"agree": 3, "disagree": 0}, "on_each_pair's_order": {"agree": 3, "disagree": 0}, "mean_difference": 0.0367, "mean_absolute_difference_as_percent_of_the_mean_size": 6.6, "mean_absolute_difference_in_changes_between_members_as_percent_of_their_mean_size": 11.8}, "HSE06-D3 against r²SCAN+rVV10": {"on_each_member's_sign": {"agree": 3, "disagree": 0}, "on_each_pair's_order": {"agree": 3, "disagree": 0}, "mean_difference": -0.13, "mean_absolute_difference_as_percent_of_the_mean_size": 10.2, "mean_absolute_difference_in_changes_between_members_as_percent_of_their_mean_size": 7.4}, "ωB97M-V against r²SCAN+rVV10": {"on_each_member's_sign": {"agree": 3, "disagree": 0}, "on_each_pair's_order": {"agree": 3, "disagree": 0}, "mean_difference": -0.0767, "mean_absolute_difference_as_percent_of_the_mean_size": 6.0, "mean_absolute_difference_in_changes_between_members_as_percent_of_their_mean_size": 2.0}}}]}